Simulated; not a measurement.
{"material": "P-43m Cu₃VS₄(110) on Pnma LaCrO₃(001)", "family": "junctions of semiconductors and insulators", "design": {"substrate": "LaCrO3", "film": "Cu3VS4", "fit": 1}, "method": "One abrupt interface between two stoichiometric slabs in vacuum, at 0 K, with the film strained to the substrate. Indices are on the axes of each space group's standard setting. Each crystal was relaxed beforehand in r²SCAN+rVV10 in VASP. The learned potential PET-MAD ranked its faces and endings, and with D3 chose the arrangement, and but for magnetic metals and some other magnets set the film's thinning and inner displacements and each slab's far face, which DFT holds as they are. r²SCAN+rVV10 in our DFT code (PAW, 480 eV, dipole correction) relaxed up to 6 Å on each side of the interface, and the same atoms of each slab alone, for up to three pairs of endings. The values are those of the pair with the highest work of separation less the cost of its two cuts, which is the potential's less what the bare slabs gain in DFT. That pair's bare film is then compared, by its shape, with a table, made once beforehand, of the substrates that this library's calculations relaxed for the same cut of its face. Here the most like of them lies clearly above the lowest in a cell that tiles this one, of those with no more paired anions. So the film is also started from that lowest slab, strained to fit, and relaxed and run in the same way as the search's. It ends 0.15 J/m² lower, so the work of separation, the film's bare levels and the dipole are that film's. The field that carries the film's band edges to the interface in the joined cell is still fitted with the search's own film. Band edges are those of the unstrained bulk crystals in HSE06, plus any spin–orbit shift, lined up by the atoms' potentials in each slab's middle, and followed to the interface along any field there. The spin–orbit shifts of Cu₃VS₄ are from r²SCAN in VASP.", "check_against_measurements": {"summary": "The valence offsets were compared with published measurements on 103 pairs, whatever face was measured, and the conduction offsets on 40, many of them derived from measured gaps. They were 0.91 and 0.93 eV off (root mean square). Half of the valence offsets were within 0.38 eV, but 19 missed by over 1 eV, and the worst by 3.9 eV. Sorted afterwards, those with a face that is said to be made neutral by a partly filled plane, or with a warning of a field, did no better than predicting no change, and those with a gap of over 6 eV were about 1.2 eV off. The work and the dipole are unchecked. About a fifth of the library was added after this comparison: most of its magnets, ordered alloys and semimetals, every crystal of over 24 atoms, and those with Pr, Nd or a noble gas.", "properties": {"valence offset": {"bar": "missed, with a mean error in a change of 0.92 eV, against a bar of 0.35 and 1.76 for predicting no change", "least_change_taken_as_resolved": "0.95 eV"}, "conduction offset": {"bar": "missed, with a mean error in a change of 0.70 eV, against a bar of 0.35 and 1.42 for predicting no change", "least_change_taken_as_resolved": "0.95 eV"}}}, "warnings": ["HSE06 can miss a magnet's gap by over 1 eV. It makes those of iron(III)'s and chromium(III)'s oxides too wide, and those of manganese(II)'s compounds too narrow.", "Nothing tests how far the two crystals would react in time, or whether this interface could be grown. Other faces, endings or oxygen contents can give very different values."], "caution": "Some of these results are doubtful; see the notes after them.", "substrate": {"formula": "LaCrO3", "space_group": "Pnma", "lattice_lengths_A": [5.47, 7.74, 5.513], "face": "(001)", "cells_in_the_ending": 1, "outer_planes_before_relaxing": "O₂, O at 1.1 Å, La₂Cr₂ at 1.5 Å, O at 1.9 Å (the cut goes through a plane of O₄, and leaves it partly filled, with O₂)", "on_the_relaxed_bare_face": "each element's outermost atom lies at a depth of 0.0 Å for O, 0.9 Å for La and 1.0 Å for Cr", "space_group_note": "The group is that without the spins. The cell was relaxed in a magnetic order of lower symmetry.", "hse06_gap_eV": 4.41, "r2scan_rvv10_gap_without_spin_orbit_coupling_eV": 2.45, "spin_orbit_coupling_included": false, "bare_ionisation_energy_eV": 6.42, "bare_electron_affinity_eV": 2.02}, "film": {"formula": "Cu3VS4", "space_group": "P-43m", "lattice_lengths_A": [5.342, 5.342, 5.342], "face": "(110)", "cells_in_the_ending": 1, "outer_planes_before_relaxing": "CuS, CuVS₂ at 1.9 Å (the cut goes through a plane of Cu₂S₂, and leaves it partly filled, with CuS)", "on_the_relaxed_bare_face": "each element's outermost atom lies at a depth of 0.0 Å for S, 1.6 Å for V and 1.7 Å for Cu", "note": "The lattice lengths are the unstrained crystal's, and the bare levels the strained film's.", "hse06_gap_eV": 2.0, "r2scan_rvv10_gap_without_spin_orbit_coupling_eV": 1.19, "spin_orbit_coupling_included": true, "bare_ionisation_energy_eV": 7.08, "bare_electron_affinity_eV": 5.08}, "fit": "1 cell of Cu₃VS₄(110) on 1 of LaCrO₃(001), with [001] along [100], in 42.3 Å² and 118 atoms; the film is strained by +2.5% and +2.4% in the plane and −1.6% along its normal", "values": {"valence_offset_eV": 0.71, "conduction_offset_eV": -1.7, "work_of_separation_J_per_m2": 0.93, "shortest_distance_across_A": 1.92, "interface_dipole_eV": 1.36, "alignment": "straddling (type I), with the lower conduction edge in Cu₃VS₄ and the higher valence edge in Cu₃VS₄"}, "standard_errors": {"valence_offset_eV": 0.04, "conduction_offset_eV": 0.04, "work_of_separation_J_per_m2": 0.01, "interface_dipole_eV": 0.05}, "definitions": {"valence_offset_eV": "The film's valence edge less the substrate's.", "conduction_offset_eV": "The film's conduction edge less the substrate's.", "work_of_separation_J_per_m2": "The energy to part the interface into two relaxed slabs, with the film still strained.", "shortest_distance_across_A": "The shortest distance between an atom of the substrate and one of the film.", "interface_dipole_eV": "How far joining raises the film's levels against the substrate's, from where a common vacuum level puts them.", "standard_errors": "Rough allowances for tied endings or joined cells, a field in a slab, charge in r²SCAN's bands or a semimetal's gap on the k-mesh. They aren't statistical, and leave out the method's own error."}, "search": ["the learned potential PET-MAD, with D3's dispersion, relaxed 48 placings of 2 pairs of endings, and has a work of separation of 1.06 J/m² for this one, against its own bare slabs", "LaCrO₃ ends, before relaxing and in one cell of its face, in O₂, O at 1.1 Å, La₂Cr₂ at 1.5 Å, O at 1.9 Å (the cut goes through a plane of O₄, and leaves it partly filled, with O₂)", "Cu₃VS₄ ends, before relaxing and in one cell of its face, in CuS, CuVS₂ at 1.9 Å (the cut goes through a plane of Cu₂S₂, and leaves it partly filled, with CuS)", "the potential has no spin, and was given Ga in place of Cr"], "other_endings": ["with LaCrO₃ ending in O₂, O at 0.9 Å, La₂Cr₂ at 1.2 Å, O at 1.6 Å (the cut goes through a plane of O₄, and leaves it partly filled, with O₂), the search's own cells rank 0.07 J/m² behind in the same DFT, and that pair was taken no further", "another pair of endings ties with the first, in this ranking or in the potential's alone, so its values could have come first"], "bonding": "shortest distance across 1.92 Å (Cu–O, the film's atom first); contacts within 1.17 times their covalent radii and 0.7 Å of both atoms' shortest: Cu–O 2.4 per nm² at 1.92 Å, S–Cr 2.4 per nm² at 2.57 Å, S–La 2.4 per nm² at 3.10 Å", "magnetism": ["bulk LaCrO₃ is antiferromagnetic, with 2.7 µB on Cr, which came lowest from 4 collinear starts in VASP's r²SCAN before it was relaxed, by 28 meV for each magnetic atom; longer and non-collinear orders weren't tried, and the real crystal's may differ", "in our DFT code's spheres, which differ from VASP's, its magnetic atoms nearest the interface have 2.2 µB on Cr, against 2.2 µB on Cr at the bare face; inside the slab they have 2.3 µB on Cr", "LaCrO₃'s cells are counted as magnetic ones, and its slab's moments needn't cancel", "LaCrO₃'s edges leave out spin–orbit coupling", "with spins started as in the bulk, the joined cell has 0.0 µB, and its parts 0.0"], "moments_of_the_structures_atoms_bohr_magnetons": [0.03, -0.05, 0.02, -0.0, 2.19, -2.18, -0.0, 0.04, -0.05, 0.0, 0.0, -0.04, 0.01, -0.0, -2.26, 2.28, 0.0, 0.02, 0.01, 0.01, 0.0, -0.0, -0.0, 0.0, 2.28, -2.32, 0.0, -0.0, -0.0, -0.0, -0.0, 0.0, 0.0, -0.0, -2.32, 2.32, -0.0, 0.0, 0.0, 0.01, -0.0, -0.01, -0.0, 0.0, 2.3, -2.32, -0.0, -0.0, -0.0, 0.0, -0.0, 0.0, 0.0, 0.0, -2.3, 2.31, 0.0, 0.0, 0.01, -0.0, -0.0, 0.01, 0.01, -0.0, 2.2, -2.22, -0.0, -0.0, -0.03, 0.01, 0.0, 0.0, -0.0, 0.0, -0.0, -0.0, -0.0, -0.0, 0.0, -0.0, -0.0, 0.0, -0.0, -0.0, -0.0, -0.0, -0.0, 0.0, -0.0, 0.0, 0.0, 0.0, -0.0, -0.0, 0.0, -0.0, -0.0, 0.0, -0.0, 0.0, -0.0, 0.0, -0.0, 0.0, 0.0, -0.0, 0.0, 0.0, 0.0, 0.0, 0.0, 0.0, 0.0, -0.02, -0.0, 0.0, 0.01, -0.0], "structure": {"cell_A": [[5.47, 0.0, 0.0], [0.0, 7.74, 0.0], [0.0, 0.0, 56.0]], "symbols": "O O O La Cr Cr La O O O O O O La Cr Cr La O O O O O O La Cr Cr La O O O O O O La Cr Cr La O O O O O O La Cr Cr La O O O O O O La Cr Cr La O O O O O O La Cr Cr La O O O Cu S Cu V S S S Cu Cu S Cu V S S S Cu Cu S Cu V S S S Cu Cu S Cu V S S S Cu Cu S Cu V S S S Cu Cu S Cu V S S S Cu", "substrate_atoms": 70, "positions_from_the_learned_potential_A": [[3.45, 3.74, 7.09], [1.65, 0.0, 7.08], [0.12, 5.61, 7.76], [2.62, 1.83, 8.13], [5.08, 3.85, 8.07], [0.14, 7.61, 8.13], [2.56, 5.69, 8.05], [0.04, 2.01, 8.26], [3.95, 7.51, 9.02], [4.21, 4.1, 9.71], [1.15, 7.55, 9.77], [1.42, 4.06, 9.57], [2.77, 1.89, 10.54], [5.42, 5.77, 10.89], [2.75, 3.86, 10.92], [2.71, 0.0, 10.94], [0.05, 2.0, 10.86], [2.8, 5.84, 11.25], [4.27, 0.26, 12.1], [4.19, 3.57, 12.26], [1.5, 0.29, 12.43], [1.5, 3.58, 12.43], [0.04, 5.8, 13.29], [2.85, 1.94, 13.65], [0.0, 3.87, 13.68], [0.0, 0.0, 13.68], [2.62, 5.8, 13.7], [5.43, 1.94, 14.06], [3.97, 7.45, 14.92], [3.97, 4.16, 14.92], [1.24, 7.45, 15.19], [1.24, 4.16, 15.19], [2.69, 1.94, 16.05], [5.36, 5.8, 16.41], [2.74, 3.87, 16.43], [2.74, 0.0, 16.43], [0.11, 1.94, 16.46], [2.78, 5.8, 16.82], [4.23, 0.29, 17.68], [4.23, 3.58, 17.68], [1.5, 0.29, 17.94], [1.5, 3.58, 17.94], [0.04, 5.8, 18.81], [2.85, 1.94, 19.16], [0.0, 3.87, 19.19], [0.0, 0.0, 19.19], [2.62, 5.8, 19.22], [5.43, 1.94, 19.57], [3.91, 7.48, 20.35], [4.12, 4.12, 20.61], [1.19, 7.52, 20.75], [1.39, 4.16, 20.54], [2.75, 1.94, 21.61], [5.43, 5.79, 21.94], [2.71, 3.86, 21.98], [2.74, 0.01, 21.96], [0.03, 1.92, 21.95], [2.7, 5.82, 22.27], [4.37, 0.13, 22.97], [3.86, 3.71, 23.64], [1.58, 0.25, 23.65], [1.18, 3.65, 23.11], [5.43, 5.78, 24.43], [2.75, 1.92, 25.03], [0.12, 3.82, 24.63], [5.34, 0.06, 24.65], [2.74, 5.83, 24.69], [5.32, 1.98, 24.97], [3.74, 7.65, 25.62], [1.55, 4.03, 25.92], [0.07, 1.36, 48.59], [1.17, 3.21, 48.92], [2.58, 3.32, 47.11], [5.31, 3.36, 47.14], [3.99, 1.49, 47.07], [4.05, 5.09, 47.19], [1.12, 3.37, 45.34], [5.3, 5.29, 45.29], [5.37, 1.42, 45.25], [1.13, 7.21, 45.19], [2.58, 7.2, 43.4], [5.31, 7.21, 43.4], [4.03, 5.41, 43.4], [4.02, 1.26, 43.4], [1.14, 7.21, 41.61], [5.35, 1.4, 41.55], [5.35, 5.27, 41.54], [1.13, 3.34, 41.48], [2.58, 3.33, 39.69], [5.31, 3.34, 39.69], [4.03, 1.54, 39.69], [4.02, 5.13, 39.69], [1.14, 3.34, 37.9], [5.35, 5.27, 37.83], [5.35, 1.4, 37.83], [1.13, 7.21, 37.76], [2.58, 7.2, 35.97], [5.31, 7.21, 35.97], [4.03, 5.41, 35.97], [4.02, 1.26, 35.97], [1.14, 7.21, 34.18], [5.35, 1.4, 34.11], [5.35, 5.27, 34.11], [1.13, 3.34, 34.05], [2.59, 3.34, 32.26], [5.32, 3.33, 32.25], [4.02, 1.54, 32.28], [4.04, 5.12, 32.22], [1.15, 3.29, 30.46], [5.35, 5.2, 30.33], [5.33, 1.38, 30.42], [1.1, 7.17, 30.37], [2.64, 7.18, 28.69], [5.31, 7.24, 28.56], [4.15, 5.35, 28.37], [4.04, 1.24, 28.58], [1.22, 7.4, 26.89], [0.51, 5.16, 27.08]], "relaxed_positions_A": [[3.45, 3.74, 7.09], [1.65, 0.0, 7.08], [0.12, 5.61, 7.76], [2.62, 1.83, 8.13], [5.08, 3.85, 8.07], [0.14, 7.61, 8.13], [2.56, 5.69, 8.05], [0.04, 2.01, 8.26], [3.95, 7.51, 9.02], [4.21, 4.1, 9.71], [1.15, 7.55, 9.77], [1.42, 4.06, 9.57], [2.77, 1.89, 10.54], [5.42, 5.77, 10.89], [2.75, 3.86, 10.92], [2.71, 0.0, 10.94], [0.05, 2.0, 10.86], [2.8, 5.84, 11.25], [4.27, 0.26, 12.1], [4.19, 3.57, 12.26], [1.5, 0.29, 12.43], [1.5, 3.58, 12.43], [0.04, 5.8, 13.29], [2.85, 1.94, 13.65], [0.0, 3.87, 13.68], [0.0, 0.0, 13.68], [2.62, 5.8, 13.7], [5.43, 1.94, 14.06], [3.97, 7.45, 14.92], [3.97, 4.16, 14.92], [1.24, 7.45, 15.19], [1.24, 4.16, 15.19], [2.69, 1.94, 16.05], [5.36, 5.8, 16.41], [2.74, 3.87, 16.43], [2.74, 0.0, 16.43], [0.11, 1.94, 16.46], [2.78, 5.8, 16.82], [4.23, 0.29, 17.68], [4.23, 3.58, 17.68], [1.5, 0.29, 17.94], [1.5, 3.58, 17.94], [0.04, 5.8, 18.81], [2.85, 1.94, 19.16], [0.0, 3.87, 19.19], [0.0, 0.0, 19.19], [2.62, 5.8, 19.22], [5.43, 1.94, 19.57], [3.92, 7.49, 20.38], [4.1, 4.13, 20.59], [1.19, 7.51, 20.74], [1.37, 4.15, 20.55], [2.72, 1.94, 21.61], [5.41, 5.79, 21.93], [2.7, 3.87, 21.96], [2.74, 0.01, 21.94], [0.03, 1.92, 21.95], [2.72, 5.81, 22.25], [4.37, 0.15, 23.01], [3.87, 3.66, 23.57], [1.58, 0.23, 23.56], [1.15, 3.7, 23.13], [5.39, 5.79, 24.41], [2.69, 1.91, 24.9], [0.08, 3.83, 24.64], [5.34, 0.04, 24.67], [2.72, 5.84, 24.64], [5.42, 1.96, 24.93], [3.7, 7.69, 25.58], [1.57, 4.05, 25.87], [0.08, 1.35, 48.57], [1.17, 3.2, 48.9], [2.59, 3.3, 47.09], [5.32, 3.34, 47.12], [4.0, 1.48, 47.04], [4.06, 5.08, 47.16], [1.13, 3.36, 45.31], [5.31, 5.28, 45.26], [5.38, 1.4, 45.23], [1.14, 7.19, 45.17], [2.59, 7.19, 43.38], [5.32, 7.19, 43.38], [4.04, 5.4, 43.38], [4.03, 1.24, 43.38], [1.14, 7.19, 41.59], [5.35, 1.38, 41.52], [5.36, 5.26, 41.52], [1.14, 3.32, 41.45], [2.59, 3.32, 39.66], [5.32, 3.32, 39.66], [4.04, 1.53, 39.66], [4.03, 5.11, 39.66], [1.14, 3.32, 37.87], [5.35, 5.25, 37.8], [5.36, 1.39, 37.8], [1.14, 7.19, 37.74], [2.59, 7.19, 35.95], [5.32, 7.19, 35.95], [4.04, 5.4, 35.94], [4.03, 1.24, 35.95], [1.14, 7.19, 34.16], [5.35, 1.38, 34.09], [5.36, 5.26, 34.09], [1.14, 3.32, 34.02], [2.59, 3.32, 32.23], [5.32, 3.31, 32.23], [4.03, 1.53, 32.26], [4.05, 5.1, 32.2], [1.15, 3.27, 30.44], [5.36, 5.19, 30.32], [5.33, 1.36, 30.4], [1.11, 7.14, 30.35], [2.62, 7.16, 28.62], [5.3, 7.21, 28.54], [4.16, 5.3, 28.36], [4.01, 1.2, 28.57], [1.17, 7.36, 26.85], [0.5, 5.13, 27.04]], "largest_force_eV_per_A": 0.062}, "notes_on_the_results": {"warnings": ["LaCrO₃'s bare levels, and so the dipole, are those of its partly filled plane, and may be far from a real surface's. So may the line-up, where the crystals hardly bond.", "Cu₃VS₄'s bare levels, and so the dipole, are those of its partly filled plane, and may be far from a real surface's. So may the line-up, where the crystals hardly bond.", "Alone, the slab of Cu₃VS₄ has rearranged, moving an atom of Cu by 4.0 Å. Its bare levels are that slab's, and the work is measured against it.", "The joined cell is the search's own, and wasn't started again from the lower bare film, so it may not be the lowest. A lower one would have a higher work, and could have another line-up and dipole.", "The comparison with measurements had each search's own bare slabs and joined cell, so it doesn't test a work that is found this way."]}, "run_times": ["structure search with the learned potential PET-MAD and D3 (118 atoms): 412 s on 16 vCPUs (AMD EPYC).", "r²SCAN+rVV10 potentials and edges of a bulk crystal in our DFT code, 2 runs (8 to 20 atoms): 8 to 41 s each on 16 vCPUs (AMD EPYC, Intel Xeon).", "HSE06 band edges of a bulk crystal in our DFT code, 2 runs (8 to 20 atoms): 13 to 23 s each on 16 vCPUs (AMD EPYC).", "r²SCAN+rVV10 relaxation of a slab in our DFT code, 5 runs (48 to 118 atoms): 74 to 3,492 s each on 16 vCPUs (Intel Xeon).", "r²SCAN+rVV10 single point of a slab in our DFT code, 5 runs (48 to 118 atoms): 38 to 774 s each on 16 vCPUs (AMD EPYC, Intel Xeon).", "r²SCAN+rVV10 relaxation of the film that starts from the table's slab in our DFT code (48 atoms): 115 s on 16 vCPUs (Intel Xeon).", "r²SCAN+rVV10 single point of the film that starts from the table's slab in our DFT code (48 atoms): 128 s on 16 vCPUs (Intel Xeon).", "HSE06 band edges of LaCrO₃, at listed points and over the zone, in our DFT code (20 atoms): 40 s on 16 vCPUs (Intel Xeon).", "HSE06 band edges of Cu₃VS₄, at listed points and over the zone, in our DFT code (8 atoms): 15 s on 16 vCPUs (Intel Xeon)."]}